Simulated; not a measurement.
{"formula": "RaNpS3", "space_group": "Pnma", "property": "Bader charges", "method": {"name": "r²SCAN+rVV10, with Bader's analysis of the density", "program": "our DFT code", "known_error": "In our tests on over 100 crystals, our DFT code's and VASP's mean charges of an element differed by 0.01 e in the median, and by about 0.3 e at most, in perchlorates, where our DFT code's match a calculation with all the electrons."}, "notes": ["A Bader charge is not an oxidation state: in a salt it's usually smaller, and in an alloy it also counts how the atoms share the space.", "Our own script averages the atoms' charges, and gives any maximum of the density on a bond between two like atoms of a non-metal or metalloid to those atoms.", "The values leave out spin–orbit coupling.", "The remaining notes are on the crystal's structure and ground state.", "Nearly all the compounds of Ra from which the hull is built are copies of like elements' compounds, so a missing competing phase is likelier than usual.", "A partly filled 5f shell has several states in r²SCAN, and a calculation can end in one that is up to 0.1 eV per atom above the lowest, with another gap and another ranking of the magnetic orders.", "The ground state's moments on neptunium are the spins alone, without the orbital moments that spin–orbit coupling brings. The real moments on neptunium, and their order, may be quite different, or they may vanish.", "r²SCAN puts the filled 5f levels of neptunium too high and the empty ones too low, so the real gap may be much wider than r²SCAN's.", "With spin–orbit coupling a gap in r²SCAN+rVV10 is usually too narrow, so it needn't be nearer the real one than the gap without.", "r²SCAN+rVV10 can choose the wrong magnetic order, or give one to a crystal that really has none."], "caution": "The crystal's structure or ground state is in some doubt; see the notes after the results.", "structure": {"cell": {"a": 7.413, "b": 10.441, "c": 7.36}, "sites": [["Ra", "4c", 0.0417, 0.25, 0.4909], ["Np", "4a", 0, 0, 0], ["S", "4c", 0.4897, 0.25, 0.5697], ["S", "8d", 0.2119, 0.5369, 0.7121]], "relaxed_in": "r²SCAN+rVV10", "starting_structure": "a guess, made by putting other elements into another crystal's structure, with its cell estimated from like compounds, by learned potentials and a fit to DFT's volumes"}, "values": {"mean_charges_e": {"Ra": 1.57, "Np": 2.03, "S": -1.2}, "mean_basin_volumes_Å3": {"Ra": 31.5, "Np": 18.7, "S": 30.8}}, "ground_state": {"method": "r²SCAN+rVV10", "program": "our DFT code", "energy_above_hull_meV_per_atom": 0, "magnetic_order": "ferromagnetic", "kind_of_order_is_decided_in_this_method": false}, "notes_on_the_results": {"notes": ["The remaining notes are on the crystal's structure and ground state.", "The magnetic order is undecided, since the lowest states are too close to rank with confidence.", "The gap depends on the order: in r²SCAN+rVV10 and on the same k-points, another state, with opposed spins and no net moment, has a gap that is 0.16 eV wider."]}, "run_times": {"this_property": ["Our DFT code, r²SCAN+rVV10 single point with Bader charges (20 atoms, 64 k-points, spin-polarised): 4.6 min on 16 vCPUs (Intel Xeon)."]}}